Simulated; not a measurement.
{"reaction": "MoCp(CO)2(NO) + HCOOH → Mo(HCOO)(CO)2(NO) + CpH", "what": "Protolysis in the gas: the HCOO of HCOOH takes the place of Cp on Mo, and that leaves with its H.", "abbreviations": {"CpH": "cyclopentadiene, C5H6", "Cp": "cyclopentadienyl, C5H5", "HCOO": "formate"}, "about": "One reaction of two uncharged molecules in the gas. The first is a precursor for atomic layer or chemical vapour deposition, a fragment of one or the product of its earlier exchanges, and the other a co-reactant, etchant, by-product or radical that it may meet. Such reactions run where doses overlap, and are only analogues of those on a surface. The reaction was listed by rule, so the same pair may react faster in another way, and its molecules may never have been made. Each is taken as a monomer, though some, such as BH3 and many of Al's, dimerise. Formulas show which atoms are joined, and no multiple bonds.", "method": {"program": "PySCF 2.15.1, in Gaussian basis sets with density fitting. Elements beyond Kr have scalar-relativistic core potentials, and lighter ones no relativity.", "search": "The learned potential OrbMol-v2 searched each molecule's shapes, conformers and spins. It sought the path from random guesses with the bonds half made, and by drawing the free molecules together, and followed each saddle down on both sides. Isomers of one complex are taken to interconvert freely.", "structures": "The lowest few forms of each molecule and the lowest path's saddles were relaxed in ωB97X-D3(BJ), in def2-TZVP with def2-SVP on C and H. So were that path's intermediates, and the reactants' complex and the deepest one where the potential binds them by over 34 kJ/mol, in one whole spin. That functional also gave the harmonic vibrations (by finite differences), the dipoles, the Mayer bond orders and the Hirshfeld charges, whose free atoms are spherical, spin-restricted Hartree–Fock ones.", "energies": "Single points on those structures in def2-TZVPD, with no counterpoise correction. ωB97M-V is the main method, and each molecule has the spin that is lowest in it. Open shells are unrestricted, and so is a singlet saddle, pair's complex or molecule with a partly filled d shell, where ωB97X-D3(BJ) finds that lower. Those states were tested for stability only in that functional, from which the others start. The d⁰ molecules of Cr, Ru and Os were tested too, unless a doubt says otherwise, but are taken as open shells only where all four functionals prefer that by 8 kJ/mol or more, since exact exchange favours it. Other singlet molecules are restricted and untested. r²SCAN has no exact exchange, and usually puts barriers too low. Spin–orbit coupling is left out, but for the levels of free O, OH and halogen atoms, which are from separate first-order PBE0 runs in our DFT code.", "CCSD(T)": "On restricted Hartree–Fock orbitals with a frozen core, in def2-TZVPP, plus MP2's change on going to def2-QZVPP. It isn't extrapolated to a complete basis. Transition metals' outer s and p shells, and the d shells of Ga to Br and In to I, are correlated in these valence bases with no counterpoise correction, which overbinds their saddles and complexes (by up to 26 kJ/mol, or 39%, in a few tests in MP2).", "thermal_terms": "Ideal gases at 1 bar, of rigid rotors with unscaled harmonic vibrations, each in one conformer. The entropy of modes under about 100 cm⁻¹ is damped by Grimme's formula. All the methods share these terms.", "rates": "Transition-state theory from the free reactants over each saddle, with Eckart's tunnelling. That is in series with their meeting, as hard spheres 5 Å across, and with the products' parting, by detailed balance with such a meeting (or for a single product, with its falling apart at kT/h). They're forward rates, in the limit of high pressure, with any complex in a steady state. An error of 10 kJ/mol changes one eightfold at 300 °C. The shared entropies' error can be tenfold too, and isn't in the spread."}, "known_errors": ["Against measurements on small molecules, ωB97M-V missed three of our five marks. Its reaction enthalpies are off by 7 kJ/mol on average (8%) in 27 cases with no transition metal, which passed, and by 20 (24%) in 14 with one, which missed. Its 16 rates of abstraction are off threefold on average, which passed. Its 12 other rates are off twentyfold, and their changes between like cases by 106%, which missed. The worst are its only two of transition metals: Ti(NMe2)4 with NH3 is ten million times too slow, for no known reason, and Fe(CO)4 with H2, which changes spin, 20,000 times too fast. Its 20 activation energies are off by 7 kJ/mol (42%), which missed. In that order CCSD(T), which lacks that Ti case, is off by 6%, 16%, elevenfold, eightfold and 21%. Four more cases have no calculated rate. Nearly all the rates are of silanes and germanes, and none is of Mo, W, Ru, Rh or Ir, nor of an exchange between centres, a silylation, an addition to an oxo or a transfer of O.", "In 47 random cases with a rate, most of them small, a separate search from other random starts gave one over ten times higher in 1 (2%), by 300,000 times, and over ten times lower in 2.", "DFT refines only the potential's lowest saddle for a stage, unless that fails. "], "molecules": {"MoCp(CO)2(NO)": {"spin": "singlet", "reacting_bonds": ["Mo–C 2.34 Å, order 0.40; summed over that group's 5 donor atoms, 1.78"], "charges_e": ["Mo +0.36"], "dipole_D": 3.64, "symmetry_number": 1}, "HCOOH": {"spin": "singlet", "reacting_bonds": ["H–O 0.97 Å, order 0.95"], "dipole_D": 1.52, "symmetry_number": 1}, "Mo(HCOO)(CO)2(NO)": {"spin": "singlet", "reacting_bonds": ["Mo–O 2.19 Å, order 0.41; summed over that group's 2 donor atoms, 0.82"], "charges_e": ["Mo +0.52"], "dipole_D": 1.99, "symmetry_number": 1}, "CpH": {"spin": "singlet", "reacting_bonds": ["H–C 1.11 Å, order 0.92"], "dipole_D": 0.49, "symmetry_number": 2}}, "reaction_enthalpy_at_298_K_kJ_mol": {"ωB97M-V": 95.0, "PW6B95-D3(BJ)": 97.7, "PBE0-D3(BJ)": 97.8, "r²SCAN-D4": 84.9, "CCSD(T)": 100.8, "range": "15.9 kJ/mol, 17% of their mean size", "signs": "agree"}, "of_which_zero_point_kJ_mol": -4.6, "ωB97M-V_reaction_free_energy_at_1_bar_kJ_mol": {"100 °C": 91.4, "200 °C": 90.3, "300 °C": 89.3, "400 °C": 88.3}, "paths": [{"whole_spin": "singlet", "tries": 192, "path": "The lowest found. A lower one may exist.", "stages": [{"saddle_between": "the reactants' complex and the products' complex, by descents on the potential, whose saddle is like this one", "imaginary_mode_cm-1": "1361i", "enthalpy_over_the_free_reactants_at_298_K_kJ_mol": {"ωB97M-V": 131.4, "PW6B95-D3(BJ)": 128.4, "PBE0-D3(BJ)": 116.4, "r²SCAN-D4": 101.6, "range": "29.8 kJ/mol, 25% of their mean size", "signs": "agree"}, "of_which_zero_point_kJ_mol": -12.2, "entropy_at_298_K_J_mol_K": -173.2, "parting": ["Mo–C 2.43 Å, order 0.31; summed over that group's 5 donor atoms, 0.99", "H–O 1.28 Å, order 0.42"], "forming": ["Mo–O 2.25 Å, order 0.28", "H–C 1.35 Å, order 0.48"], "charge_on_the_first_reactants_atoms_e": 0.14, "structure_Å": "Mo 0.00 0.00 0.00; C 1.69 2.54 0.59; H 2.11 3.56 0.55; C 2.29 1.47 -0.21; H 2.74 1.59 -1.19; C 2.34 0.32 0.57; H 2.83 -0.61 0.30; C 1.66 0.59 1.83; H 1.56 -0.11 2.66; C 1.34 1.94 1.85; H 0.86 2.47 2.68; C -0.86 -0.04 -1.79; O -1.33 -0.08 -2.83; C -1.66 -0.87 0.71; O -2.58 -1.42 1.11; N 0.61 -1.62 -0.33; O 0.97 -2.70 -0.55; O -1.32 1.78 0.37; C -1.41 2.96 -0.03; H -2.42 3.42 -0.05; O -0.44 3.68 -0.41; H 0.59 3.06 0.01"}], "lowest_complexes_found": [{"what": "the reactants' complex", "enthalpy_over_the_free_reactants_at_298_K_kJ_mol": {"ωB97M-V": -28.6, "PW6B95-D3(BJ)": -25.0, "PBE0-D3(BJ)": -26.6, "r²SCAN-D4": -26.0, "range": "3.6 kJ/mol, 14% of their mean size", "signs": "agree"}, "entropy_at_298_K_J_mol_K": -152.6, "parting": ["Mo–C 2.33 Å, order 0.41; summed over that group's 5 donor atoms, 1.83", "H–O 0.98 Å, order 0.93"], "forming": ["Mo–O 4.06 Å, order 0.00", "H–C 4.52 Å, order 0.00"], "charge_on_the_first_reactants_atoms_e": 0.04}]}], "rates": {"°C": [100, 200, 300, 400], "log10_rate_constant_cm3_per_molecule_and_s": {"ωB97M-V": [-33.4, -29.6, -27.0, -25.2], "PW6B95-D3(BJ)": [-33.0, -29.2, -26.8, -25.0], "PBE0-D3(BJ)": [-31.4, -28.0, -25.7, -24.0], "r²SCAN-D4": [-29.3, -26.3, -24.3, -22.9], "range": [4.1, 3.3, 2.7, 2.3]}, "ωB97M-V_log10_chance_per_collision": [-23.9, -20.2, -17.7, -15.9], "ωB97M-V_limited_at_300_°C_by": "a saddle", "ωB97M-V_tunnelling_factor_at_the_highest_saddle": [3.6, 2.2, 1.7, 1.5]}, "run_times": ["search over shapes, conformers and spins, with the learned potential OrbMol-v2, 4 runs (5 to 17 atoms): 20 to 121 s each on 4 vCPUs (AMD EPYC, Intel Xeon).", "ωB97X-D3(BJ) relaxations and vibrations, and single points in four functionals, in PySCF, 2 runs (11 to 17 atoms): 2,854 to 5,195 s each on 8 vCPUs (AMD EPYC).", "ωB97X-D3(BJ) relaxations and vibrations, and single points in four functionals, in PySCF, 2 runs (5 to 11 atoms): 63 to 154 s each on 4 vCPUs (AMD EPYC).", "search for a reaction's path, with the learned potential OrbMol-v2, 3 runs (22 atoms): 724 to 943 s each on 16 vCPUs (AMD EPYC).", "ωB97X-D3(BJ) saddle search and vibrations, and single points in four functionals, in PySCF (22 atoms): 3,169 s on 16 vCPUs (AMD EPYC).", "ωB97X-D3(BJ) relaxation of a complex, its vibrations, and single points in four functionals, in PySCF (22 atoms): 3,529 s on 16 vCPUs (AMD EPYC).", "CCSD(T) in a triple-zeta basis, and MP2 in that and a quadruple-zeta one, in PySCF, 2 runs (11 to 17 atoms): 3,365 to 10,282 s each on 32 vCPUs (AMD EPYC).", "CCSD(T) in a triple-zeta basis, and MP2 in that and a quadruple-zeta one, in PySCF (5 atoms): 26 s on 4 vCPUs (AMD EPYC).", "CCSD(T) in a triple-zeta basis, and MP2 in that and a quadruple-zeta one, in PySCF (11 atoms): 295 s on 8 vCPUs (AMD EPYC)."]}